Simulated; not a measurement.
{"subject": "Diffusion of S in place of Al, with one Al vacancy, along the Σ3 (112)[1-10] symmetric tilt boundary of Al3Sc (L12)", "series": ["Vacancies, alone or with a guest, diffusing along the Σ3 (112)[1-10] symmetric tilt boundary of Al3Sc (L12), in which the moving element changes", "Diffusion of S in place of Al, with one Al vacancy, along grain boundaries of Al3Sc (L12), in which the boundary changes"], "method": "Plane-wave PAW r²SCAN, at a cutoff of 330 eV, with no spin–orbit coupling, zero-point energy, tunnelling or entropy. The periodic cell has 240 sites and one defect, 13.6 Å from its images. Its size is fixed, as are the atoms at its second boundary, 12.8 Å away. The perfect crystal's cell has 108 sites, and meshes that are about as dense. A learned potential proposed the defect's forms and the hops between them, some of several atoms at once, within about 4.5 Å of the boundary. An optimiser of ours then relaxed on r²SCAN's forces the forms that might be lowest, and the forms and saddles of the lowest routes, aiming at 0.03 eV/Å, on 2 k-points and with a Gaussian smearing of 0.25 eV. Those runs had no spin. It passed by those of the host's hops that the potential, corrected by the case's DFT results, put about 0.3 eV or more under their route's top. Hops in which atoms pass from site to site in a ring round the cell, or that take an antisite about half its width from the rest of the defect, were left out. Each relaxed hop was traced from end to end, in steps that move no atom by more than about 1 Å, so a short one may have no points but its ends and its top. No frequencies were calculated. Each energy is a single point on 15 k-points, with a search for lower electronic states, extrapolated from a smearing of 0.15 eV. There the program solves a few k-points and interpolates to the rest, and the search's trials take a coarser mesh. The other methods are such single points on r²SCAN's deciding structures, on 15 k-points, scaled to their own volume of Al3Sc: PBEsol (300 eV, lengths × 0.9961) and RPBE (300 eV, lengths × 1.0128). Lengths, charges and moments are r²SCAN's. A route is a chain of hops that carries S on without end, at least partly along the named direction, and its migration barrier is its highest point over that defect's lowest form. A guest and its vacancy or extra atom travel together, within about half the cell's width, so routes on which they part are left out. Of the host's atoms only Al was sent from site to site, so forms and routes with antisites weren't sought, though any that turned up count. They could raise or lower the barrier. Each migration barrier counts from the lowest state in its own cell, so where the boundary binds the mover it can have a higher one than the crystal and still carry more.", "known_errors": "In random cases without a gap, a second search, twice as hard and on another potential, changed the easiest direction's value by 0.03 eV on average (2% of the mean value), and by over 0.1 eV in 4 of 32, and the other direction's by 0.02 eV on average (1% of the mean value), and by over 0.1 eV in 3 of 32. In tests, mostly of metals' grain boundaries, a new search in a cell of about twice the area changed the easiest direction's value by 0.15 eV on average (8% of the mean value), and by over 0.1 eV in 7 of 12, and the other direction's by 0.13 eV on average (6% of the mean value), and by over 0.1 eV in 3 of 11. One ordered boundary or interface at 0 K isn't a real one, which is more disordered and has many routes. ", "lab_check": "Too few measurements could be compared to pass or fail our migration barriers in conducting compounds. The mean error of r²SCAN was 1.56 eV for 3 loosely measured activation energies of guests in films of TiN (205% of their size, with all of ours too high). Such measurements disagree widely, and a film may have open gaps between its grains.", "clean_boundary": {"method": "r²SCAN", "crystal": "L12", "sigma": 3, "disorientation_deg": 60.0, "energy_J_m2": 0.94, "excess_volume_A": 0.29, "roomiest_hole_radius_A": 2.17, "roomiest_hole_radius_in_the_bulk_A": 2.04, "repeat_in_coincidence_cells": 2, "found_by": "A search of 9,263 trials on interatomic potentials, ranked by the learned PET-MAD, varied the grains' slide, the boundary's number of atoms and its repeat, at the crystal's composition. r²SCAN relaxed the lowest candidates, and this is the lowest of those that ended soundly, or the simplest that ties with it. Another form lies within 3% of its energy.", "parted_faces": "That work of separation is to the faces that its cut leaves. "}, "in_the_perfect_crystal": [{"defect": "S in place of Al, with one Al vacancy", "searched": {"PET-MAD": {"starts": 32, "forms": 14, "paths": 42}, "r²SCAN": {"forms": 3, "paths": 3}}, "forms": [{"form": "A", "S": {"neighbours_A": {"Al": [2.57, 2.58, 2.65], "Sc": [2.76, 2.77, 2.85, 2.86]}, "next_atom_beyond_those_A": 3.38, "Voronoi_volume_A3": 18.8, "from_the_nearest_Al_site_A": 0.59, "Bader_charge_e": -1.63}, "emptiest_Al_site_before_it_was_emptied": {"neighbours_A": {"Sc": [2.89, 2.89, 2.89, 2.89], "Al": [2.89, 2.89, 2.89, 2.89, 2.89, 2.89, 2.89, 2.89]}, "next_atom_beyond_those_A": 4.09, "Voronoi_volume_A3": 17.1}, "nearest_atom_to_that_site_now_A": 2.47, "S_to_that_A": 2.47, "over_the_lowest_form_eV": {"r²SCAN": 0.0}}, {"form": "B", "S": {"neighbours_A": {"Al": [2.64, 2.64, 2.64, 2.65], "Sc": [2.78, 2.78, 2.83, 2.83]}, "next_atom_beyond_those_A": 3.35, "Voronoi_volume_A3": 16.9, "from_the_nearest_Al_site_A": 0.52, "Bader_charge_e": -1.7}, "emptiest_Al_site_before_it_was_emptied": {"neighbours_A": {"Sc": [2.89, 2.89, 2.89, 2.89], "Al": [2.89, 2.89, 2.89, 2.89, 2.89, 2.89, 2.89, 2.89]}, "next_atom_beyond_those_A": 4.09, "Voronoi_volume_A3": 17.1}, "nearest_atom_to_that_site_now_A": 2.85, "S_to_that_A": 4.1, "over_the_lowest_form_eV": {"r²SCAN": 0.64}}], "main_hops": [{"hop": 1, "between_forms": ["A", "A"], "atoms_that_move_A": [["S", 2.0]], "S_at_the_top": {"neighbours_A": {"Al": [2.43, 2.43], "Sc": [2.55, 2.56]}, "next_atom_beyond_those_A": 3.06, "Voronoi_volume_A3": 20.6, "Bader_charge_e": -1.56}, "top_over_its_two_ends_eV": {"r²SCAN": [0.39, 0.39]}, "top_over_the_lowest_form_eV": {"r²SCAN": 0.39}}, {"hop": 2, "between_forms": ["A", "B"], "atoms_that_move_A": [["Al", 2.94]], "Al_at_the_top": {"neighbours_A": {"Al": [2.51, 2.51, 2.78, 2.88], "Sc": [2.82, 2.82]}, "next_atom_beyond_those_A": 3.49, "Voronoi_volume_A3": 21.2, "Bader_charge_e": -0.81}, "top_over_its_two_ends_eV": {"r²SCAN": [1.4, 0.77]}, "top_over_the_lowest_form_eV": {"r²SCAN": 1.4}}], "lowest_route_in_any_direction": {"hops_in_a_repeat": 7, "repeat_A": 4.09, "highest_hop": 2, "migration_barrier_eV": {"r²SCAN": 1.4, "PBEsol": 1.35, "RPBE": 1.23}}}], "at_the_boundary": [{"defect": "S in place of Al, with one Al vacancy", "searched": {"PET-MAD": {"starts": 292, "forms": 283, "paths": 460}, "r²SCAN": {"forms": 26, "paths": 25, "further_tops_looked_at": 11}}, "forms": [{"form": "A", "S": {"height_A": 0.58, "neighbours_A": {"Al": [2.51], "Sc": [2.57, 2.59, 2.64, 2.66]}, "next_atom_beyond_those_A": 2.97, "Voronoi_volume_A3": 18.0, "from_the_nearest_Al_site_A": 0.36, "Bader_charge_e": -1.62}, "emptiest_Al_site_before_it_was_emptied": {"height_A": 0.35, "neighbours_A": {"Al": [2.67, 2.78, 2.78, 2.82, 2.85, 2.9, 2.91], "Sc": [2.77, 2.79, 2.84]}, "next_atom_beyond_those_A": 3.46, "Voronoi_volume_A3": 17.1}, "nearest_atom_to_that_site_now_A": 2.54, "S_to_that_A": 2.76, "over_the_lowest_form_eV": {"r²SCAN": 0.0}}, {"form": "B", "S": {"height_A": 0.35, "neighbours_A": {"Al": [2.51, 2.93, 3.04, 3.13], "Sc": [2.55, 2.59, 2.62, 2.74]}, "next_atom_beyond_those_A": 3.26, "Voronoi_volume_A3": 17.8, "from_the_nearest_Al_site_A": 0.32}, "emptiest_Al_site_before_it_was_emptied": {"height_A": 0.42, "neighbours_A": {"Al": [2.72, 2.72, 2.73, 2.76, 2.91, 2.97], "Sc": [2.76, 2.79, 2.88, 2.93]}, "next_atom_beyond_those_A": 3.67, "Voronoi_volume_A3": 17.3}, "nearest_atom_to_that_site_now_A": 2.52, "S_to_that_A": 2.8, "over_the_lowest_form_eV": {"r²SCAN": 0.14}}, {"form": "C", "S": {"height_A": 0.41, "neighbours_A": {"Sc": [2.54, 2.63, 2.65], "Al": [2.72, 2.75, 2.76, 2.93, 3.05, 3.06]}, "next_atom_beyond_those_A": 3.59, "Voronoi_volume_A3": 17.7, "from_the_nearest_Al_site_A": 0.07, "Bader_charge_e": -1.59}, "emptiest_Al_site_before_it_was_emptied": {"height_A": 0.42, "neighbours_A": {"Al": [2.72, 2.72, 2.73, 2.76, 2.91, 2.97], "Sc": [2.76, 2.79, 2.88, 2.93]}, "next_atom_beyond_those_A": 3.67, "Voronoi_volume_A3": 17.3}, "nearest_atom_to_that_site_now_A": 2.54, "S_to_that_A": 2.87, "over_the_lowest_form_eV": {"r²SCAN": 0.35}}, {"form": "D", "S": {"height_A": 2.87, "neighbours_A": {"Sc": [2.62, 2.67, 2.68], "Al": [2.65, 2.8, 2.89, 3.05, 3.14, 3.25]}, "next_atom_beyond_those_A": 3.83, "Voronoi_volume_A3": 20.4, "from_the_nearest_Al_site_A": 0.58, "Bader_charge_e": -1.47}, "emptiest_Al_site_before_it_was_emptied": {"height_A": 2.32, "neighbours_A": {"Al": [2.73, 2.83, 2.84, 2.87, 2.93, 3.08, 3.17, 3.46, 3.5], "Sc": [2.83, 2.93, 3.09, 3.48]}, "next_atom_beyond_those_A": 3.93, "Voronoi_volume_A3": 18.9}, "nearest_atom_to_that_site_now_A": 2.66, "S_to_that_A": 2.77, "over_the_lowest_form_eV": {"r²SCAN": 1.25}}, {"form": "E", "S": {"height_A": 0.38, "neighbours_A": {"Sc": [2.56, 2.66, 2.72], "Al": [2.61, 2.68, 2.77, 2.99, 3.2]}, "next_atom_beyond_those_A": 3.59, "Voronoi_volume_A3": 18.6, "from_the_nearest_Al_site_A": 0.18}, "emptiest_Al_site_before_it_was_emptied": {"height_A": 0.89, "neighbours_A": {"Al": [2.73, 2.76, 2.79, 2.85, 2.86, 2.91, 2.92, 3.04], "Sc": [2.95, 2.98, 3.08]}, "next_atom_beyond_those_A": 3.94, "Voronoi_volume_A3": 17.8}, "nearest_atom_to_that_site_now_A": 1.99, "S_to_that_A": 2.72, "host_atoms_well_off_their_sites": 2, "over_the_lowest_form_eV": {"r²SCAN": 1.29}}, {"form": "F", "S": {"height_A": 1.33, "neighbours_A": {"Al": [2.3, 2.51, 2.57]}, "next_atom_beyond_those_A": 2.83, "Voronoi_volume_A3": 19.8, "from_the_nearest_Al_site_A": 1.21, "Bader_charge_e": -1.72}, "emptiest_Al_site_before_it_was_emptied": {"height_A": 0.89, "neighbours_A": {"Al": [2.73, 2.76, 2.79, 2.85, 2.86, 2.91, 2.92, 3.04], "Sc": [2.95, 2.98, 3.08]}, "next_atom_beyond_those_A": 3.94, "Voronoi_volume_A3": 17.8}, "nearest_atom_to_that_site_now_A": 2.67, "S_to_that_A": 3.02, "over_the_lowest_form_eV": {"r²SCAN": 1.55}}], "main_hops": [{"hop": 1, "between_forms": ["B", "B"], "atoms_that_move_A": [["S", 2.61]], "S_at_the_top": {"height_A": 0.3, "neighbours_A": {"Al": [2.25], "Sc": [2.43, 2.45]}, "next_atom_beyond_those_A": 3.16, "Voronoi_volume_A3": 20.4, "Bader_charge_e": -1.52}, "top_over_its_two_ends_eV": {"r²SCAN": [1.09, 1.09]}, "top_over_the_lowest_form_eV": {"r²SCAN": 1.23}}, {"hop": 2, "between_forms": ["E", "C"], "atoms_that_move_A": [["Al", 1.98], ["Al", 1.83]], "Al_at_the_top": {"height_A": 0.81, "neighbours_A": {"Al": [2.7, 2.76, 2.78, 2.86, 3.07, 3.22], "Sc": [2.75, 2.84], "S": [3.16]}, "next_atom_beyond_those_A": 3.56, "Voronoi_volume_A3": 19.9}, "top_over_its_two_ends_eV": {"r²SCAN": [0.17, 1.11]}, "top_over_the_lowest_form_eV": {"r²SCAN": 1.46}}, {"hop": 3, "between_forms": ["one that isn't listed", "one that isn't listed"], "atoms_that_move_A": [["Al", 2.99]], "Al_at_the_top": {"height_A": 1.45, "neighbours_A": {"Al": [2.68, 2.75, 2.81, 2.92], "S": [2.78], "Sc": [2.8, 2.89]}, "next_atom_beyond_those_A": 3.36, "Voronoi_volume_A3": 21.3}, "top_over_the_lowest_form_eV": {"r²SCAN": 1.48}}, {"hop": 4, "between_forms": ["one that isn't listed", "one that isn't listed"], "atoms_that_move_A": [["Al", 2.67]], "Al_at_the_top": {"height_A": 0.53, "neighbours_A": {"Al": [2.43, 2.56], "S": [2.46]}, "next_atom_beyond_those_A": 2.83, "Voronoi_volume_A3": 19.8}, "top_over_the_lowest_form_eV": {"r²SCAN": 1.79}}, {"hop": 5, "between_forms": ["D", "F"], "atoms_that_move_A": [["Al", 2.59], ["S", 1.69]], "S_at_the_top": {"height_A": 2.09, "neighbours_A": {"Al": [2.43, 2.88, 3.02, 3.07, 3.2], "Sc": [2.7, 2.77, 3.17]}, "next_atom_beyond_those_A": 3.24, "Voronoi_volume_A3": 19.4, "Bader_charge_e": -1.47}, "top_over_its_two_ends_eV": {"r²SCAN": [0.6, 0.3]}, "top_over_the_lowest_form_eV": {"r²SCAN": 1.85}}], "lowest_route_along_[1-10]": {"hops_in_a_repeat": 20, "repeat_A": {"[1-10]": 11.56, "[11-1]": 0.0}, "highest_hop": 3, "migration_barrier_eV": {"r²SCAN": 1.48, "PBEsol": 1.4, "RPBE": 1.29}}, "lowest_route_along_[11-1]": {"hops_in_a_repeat": 19, "repeat_A": {"[1-10]": 0.0, "[11-1]": 7.08}, "highest_hop": 5, "migration_barrier_eV": {"r²SCAN": 1.85, "PBEsol": 1.75, "RPBE": 1.62}}}], "result": {"in the perfect crystal": {"migration_barrier_eV": {"r²SCAN": 1.4, "PBEsol": 1.35, "RPBE": 1.23}}, "along [1-10]": {"migration_barrier_eV": {"r²SCAN": 1.48, "PBEsol": 1.4, "RPBE": 1.29}}, "along [11-1]": {"migration_barrier_eV": {"r²SCAN": 1.85, "PBEsol": 1.75, "RPBE": 1.62}}, "segregation_energy_eV_negative_if_bound": {"r²SCAN": -1.83, "PBEsol": -1.69, "RPBE": -1.5}, "easiest_top_over_the_lowest_state_in_the_perfect_crystal_eV": {"r²SCAN": -0.35, "PBEsol": -0.29, "RPBE": -0.21}, "easiest_direction_less_the_perfect_crystal_eV": {"r²SCAN": 0.08, "PBEsol": 0.05, "RPBE": 0.06}, "agreement": "In r²SCAN and RPBE the migration barrier is higher along the boundary. In PBEsol the difference is within 0.05 eV of zero. They span 0.03 eV, or 38% of the largest.", "with_the_segregation_energy_counted": {"about": "That difference plus the segregation energy is the change in the activation energy of the flux that this defect carries, while it's dilute and in equilibrium with the perfect crystal. A strongly bound one soon fills its sites, and then gains less. Another defect may carry more.", "easiest_direction_less_the_perfect_crystal_eV": {"r²SCAN": -1.75, "PBEsol": -1.64, "RPBE": -1.44}, "agreement": "The methods agree on the sign. In r²SCAN, PBEsol and RPBE that flux has a lower activation energy along the boundary. They span 0.31 eV, or 18% of the largest."}, "log10_rates": {"about": "The common logarithm of (kT/h) exp(−E/kT), per second, with that migration barrier as E. The prefactor is assumed, and entropies and correlation are left out, so it may be off by a few powers of ten. It's for a defect that is already there.", "at_100_C": {"easiest direction": {"r²SCAN": -7.1, "PBEsol": -6.0, "RPBE": -4.5, "spread": 2.6}, "perfect crystal": {"r²SCAN": -6.0, "PBEsol": -5.3, "RPBE": -3.7, "spread": 2.3}}, "at_400_C": {"easiest direction": {"r²SCAN": 2.1, "PBEsol": 2.7, "RPBE": 3.5, "spread": 1.4}, "perfect crystal": {"r²SCAN": 2.7, "PBEsol": 3.0, "RPBE": 3.9, "spread": 1.2}}}}, "structures": {"of": "S in place of Al, with one Al vacancy, at the boundary, relaxed in r²SCAN", "cell_A": [[11.5587, 7.0782, 0.0], [-11.5587, 7.0782, 0.0], [0.0, 0.0, 25.6101]], "boundary_at_z_A": 12.81, "symbols": "Sc Sc Sc Sc Sc Sc Sc Sc Sc Sc Al Al Al Al Al Al Al Al Al Al Al Al Al Al Al Al Al Al Al Al Al Al Al Al Al Al Al Al Al Al Sc Sc Sc Sc Sc Sc Sc Sc Sc Sc Sc Sc Sc Sc Sc Sc Sc Sc Sc Sc Sc Sc Sc Sc Sc Sc Sc Sc Sc Sc Sc Sc Sc Sc Sc Sc Sc Sc Sc Sc Sc Sc Sc Sc Sc Sc Sc Sc Sc Sc Al Al Al Al Al Al Al Al Al Al Al Al Al Al Al Al Al Al Al Al Al Al Al Al Al Al Al Al Al Al Al Al Al Al Al Al Al Al Al Al Al Al Al Al Al Al Al Al Al Al Al Al Al Al Al Al Al Al Al Al Al Al Al Al Al Al Al Al Al Al Al Al Al Al Al Al Al Al Al Al Al Al Al Al Al Al Al Al Al Al Al Al Al Al Al Al Al Al Al Al Al Al Al Al Al Al Al Al Al Al Al Al Al Al Al Al Al Al Al Al Al Al Al Al Al Al Al Al Al Al Al Al Al Al Al Al Al Al Al Al Al Al Al Al Al Al Al Al S", "lowest_form_A": [[0.0, 2.24, 0.12], [2.96, 2.21, 0.86], [8.6, 2.21, 0.86], [2.88, 4.8, 23.65], [8.68, 4.8, 23.65], [0.0, 9.32, 0.12], [2.96, 9.29, 0.86], [8.6, 9.29, 0.86], [2.88, 11.88, 23.65], [8.68, 11.88, 23.65], [4.39, 4.61, 0.35], [7.17, 4.61, 0.35], [1.48, 4.7, 0.42], [10.07, 4.7, 0.42], [5.78, 2.12, 0.87], [1.39, 7.02, 1.83], [10.17, 7.02, 1.83], [7.18, 6.94, 1.86], [4.37, 6.94, 1.86], [5.78, 4.84, 23.7], [0.0, 4.73, 23.75], [10.0, 0.05, 24.72], [7.21, 0.09, 24.72], [4.35, 0.09, 24.72], [1.56, 0.05, 24.72], [4.39, 11.69, 0.35], [7.17, 11.69, 0.35], [1.48, 11.78, 0.42], [10.07, 11.78, 0.42], [5.78, 9.2, 0.87], [1.39, 14.1, 1.83], [10.17, 14.1, 1.83], [7.18, 14.02, 1.86], [4.37, 14.02, 1.86], [5.78, 11.91, 23.7], [0.0, 11.81, 23.75], [10.0, 7.13, 24.72], [7.21, 7.17, 24.72], [4.35, 7.17, 24.72], [1.56, 7.13, 24.72], [5.78, 4.56, 2.78], [0.0, 4.61, 2.78], [8.68, 6.96, 4.36], [2.89, 6.96, 4.36], [0.01, 2.25, 5.98], [5.79, 2.23, 6.02], [2.9, 4.59, 7.76], [8.67, 4.6, 7.75], [5.79, 6.93, 9.34], [-0.0, 6.98, 9.43], [8.75, 2.28, 11.11], [2.89, 2.26, 10.86], [0.01, 4.82, 12.94], [8.55, 4.81, 13.67], [2.95, 4.86, 13.66], [5.77, 2.54, 15.55], [-0.01, 2.44, 15.58], [2.88, 0.11, 17.14], [8.68, 0.13, 17.11], [-0.0, 4.82, 18.78], [5.77, 4.84, 18.8], [8.66, 2.47, 20.56], [2.89, 2.47, 20.57], [5.78, 0.13, 22.14], [-0.0, 0.1, 22.21], [5.78, 11.64, 2.78], [0.0, 11.69, 2.78], [8.68, 14.04, 4.38], [2.89, 14.04, 4.36], [0.0, 9.33, 5.99], [5.79, 9.31, 6.0], [2.91, 11.68, 7.76], [8.67, 11.68, 7.77], [5.79, 14.04, 9.37], [0.01, 14.05, 9.41], [8.68, 9.31, 10.84], [2.92, 9.33, 10.83], [-0.05, 11.8, 12.88], [8.6, 11.96, 13.65], [2.95, 11.94, 13.68], [5.79, 9.6, 15.58], [-0.03, 9.54, 15.47], [2.87, 7.19, 17.16], [8.66, 7.19, 17.16], [-0.0, 11.9, 18.79], [5.78, 11.92, 18.8], [8.66, 9.55, 20.56], [2.88, 9.55, 20.56], [5.78, 7.21, 22.14], [-0.0, 7.18, 22.2], [8.66, 4.57, 2.74], [2.9, 4.57, 2.75], [1.43, 2.22, 3.42], [10.14, 2.22, 3.42], [7.23, 2.2, 3.48], [4.34, 2.2, 3.48], [0.0, 6.98, 4.36], [5.78, 6.96, 4.36], [1.45, 4.62, 5.23], [10.12, 4.61, 5.22], [7.23, 4.6, 5.23], [4.34, 4.6, 5.23], [8.68, 2.24, 6.03], [2.9, 2.25, 6.0], [4.34, 6.94, 6.86], [7.24, 6.94, 6.86], [10.13, 6.96, 6.87], [1.44, 6.96, 6.88], [0.01, 4.61, 7.76], [5.79, 4.57, 7.76], [7.26, 2.23, 8.56], [4.37, 2.22, 8.51], [10.12, 2.24, 8.54], [1.44, 2.23, 8.48], [8.67, 6.92, 9.38], [2.92, 6.93, 9.38], [1.5, 4.68, 10.37], [10.11, 4.65, 10.29], [7.23, 4.61, 10.47], [4.37, 4.63, 10.47], [5.84, 2.26, 11.01], [0.0, 2.33, 10.96], [1.58, 7.02, 11.92], [4.37, 6.95, 11.92], [7.21, 6.94, 11.92], [10.0, 6.97, 11.92], [4.35, 2.46, 13.17], [1.49, 2.36, 13.23], [5.75, 4.97, 13.68], [10.18, -0.03, 14.64], [1.37, 0.04, 14.62], [4.4, 0.15, 14.66], [7.21, 0.21, 14.6], [2.89, 2.51, 15.56], [8.6, 2.51, 15.52], [10.1, 4.85, 16.26], [1.4, 4.86, 16.21], [4.32, 4.88, 16.28], [7.2, 4.87, 16.26], [-0.01, 0.08, 17.15], [5.78, 0.13, 17.15], [10.11, 2.46, 17.99], [1.44, 2.45, 18.03], [4.32, 2.47, 18.02], [7.21, 2.47, 18.02], [2.88, 4.82, 18.79], [8.67, 4.82, 18.79], [7.23, 0.13, 19.65], [4.32, 0.13, 19.65], [1.44, 0.11, 19.67], [10.11, 0.12, 19.66], [-0.0, 2.46, 20.55], [5.77, 2.49, 20.54], [4.33, 4.86, 21.28], [7.22, 4.86, 21.28], [1.43, 4.84, 21.28], [10.12, 4.83, 21.28], [2.9, 0.12, 22.19], [8.65, 0.13, 22.18], [10.06, 2.38, 23.18], [1.49, 2.38, 23.18], [4.36, 2.42, 23.29], [7.2, 2.42, 23.28], [8.66, 11.65, 2.75], [2.9, 11.65, 2.75], [1.43, 9.3, 3.41], [10.14, 9.3, 3.41], [7.23, 9.28, 3.47], [4.34, 9.28, 3.47], [0.01, 14.06, 4.35], [5.79, 14.04, 4.36], [1.46, 11.69, 5.22], [10.12, 11.7, 5.23], [7.23, 11.69, 5.24], [4.34, 11.69, 5.24], [8.68, 9.32, 5.99], [2.89, 9.32, 5.99], [4.34, 14.03, 6.88], [7.25, 14.04, 6.89], [10.12, 14.05, 6.89], [1.45, 14.03, 6.87], [0.01, 11.68, 7.75], [5.79, 11.66, 7.77], [7.24, 9.28, 8.47], [4.35, 9.28, 8.46], [10.13, 9.3, 8.48], [1.43, 9.32, 8.49], [8.66, 14.06, 9.42], [2.92, 14.02, 9.39], [1.52, 11.76, 10.36], [10.07, 11.74, 10.36], [7.23, 11.73, 10.51], [4.38, 11.73, 10.48], [5.8, 9.3, 10.89], [0.06, 9.4, 10.96], [1.54, 14.07, 11.92], [4.33, 14.07, 11.92], [7.19, 14.03, 11.92], [9.99, 13.98, 11.88], [7.18, 9.53, 13.15], [4.42, 9.55, 13.15], [10.07, 9.42, 13.22], [1.67, 9.43, 13.21], [5.78, 12.05, 13.65], [10.15, 7.09, 14.62], [1.38, 7.13, 14.62], [4.37, 7.22, 14.67], [7.18, 7.21, 14.66], [2.91, 9.6, 15.57], [8.65, 9.59, 15.55], [10.13, 11.92, 16.22], [1.4, 11.92, 16.21], [4.34, 11.96, 16.27], [7.21, 11.99, 16.25], [-0.0, 7.19, 17.14], [5.77, 7.2, 17.16], [10.11, 9.53, 18.03], [1.42, 9.54, 18.0], [4.33, 9.55, 18.03], [7.22, 9.55, 18.03], [2.88, 11.9, 18.78], [8.67, 11.91, 18.78], [7.22, 7.2, 19.66], [4.32, 7.21, 19.66], [1.43, 7.2, 19.67], [10.11, 7.19, 19.67], [-0.01, 9.54, 20.54], [5.77, 9.57, 20.56], [4.33, 11.94, 21.27], [7.23, 11.94, 21.27], [1.43, 11.91, 21.28], [10.12, 11.92, 21.28], [2.9, 7.2, 22.19], [8.65, 7.2, 22.19], [10.06, 9.46, 23.18], [1.49, 9.46, 23.18], [4.36, 9.49, 23.28], [7.2, 9.5, 23.28], [9.92, 2.65, 13.39]], "top_of_the_easiest_route_A": [[0.0, 2.24, 0.12], [2.96, 2.21, 0.86], [8.6, 2.21, 0.86], [2.88, 4.8, 23.65], [8.68, 4.8, 23.65], [0.0, 9.32, 0.12], [2.96, 9.29, 0.86], [8.6, 9.29, 0.86], [2.88, 11.88, 23.65], [8.68, 11.88, 23.65], [4.39, 4.61, 0.35], [7.17, 4.61, 0.35], [1.48, 4.7, 0.42], [10.07, 4.7, 0.42], [5.78, 2.12, 0.87], [1.39, 7.02, 1.83], [10.17, 7.02, 1.83], [7.18, 6.94, 1.86], [4.37, 6.94, 1.86], [5.78, 4.84, 23.7], [0.0, 4.73, 23.75], [10.0, 0.05, 24.72], [7.21, 0.09, 24.72], [4.35, 0.09, 24.72], [1.56, 0.05, 24.72], [4.39, 11.69, 0.35], [7.17, 11.69, 0.35], [1.48, 11.78, 0.42], [10.07, 11.78, 0.42], [5.78, 9.2, 0.87], [1.39, 14.1, 1.83], [10.17, 14.1, 1.83], [7.18, 14.02, 1.86], [4.37, 14.02, 1.86], [5.78, 11.91, 23.7], [0.0, 11.81, 23.75], [10.0, 7.13, 24.72], [7.21, 7.17, 24.72], [4.35, 7.17, 24.72], [1.56, 7.13, 24.72], [5.78, 4.56, 2.78], [0.01, 4.61, 2.78], [8.68, 6.95, 4.36], [2.89, 6.95, 4.36], [0.01, 2.24, 5.98], [5.8, 2.22, 6.02], [2.91, 4.58, 7.76], [8.68, 4.59, 7.74], [5.8, 6.9, 9.35], [0.01, 6.96, 9.42], [8.77, 2.25, 11.07], [2.89, 2.24, 10.86], [0.04, 4.73, 12.89], [8.6, 4.8, 13.71], [2.95, 4.84, 13.69], [5.72, 2.57, 15.63], [-0.02, 2.48, 15.57], [2.88, 0.11, 17.15], [8.66, 0.17, 17.14], [-0.02, 4.84, 18.77], [5.76, 4.86, 18.82], [8.65, 2.48, 20.58], [2.88, 2.48, 20.58], [5.78, 0.13, 22.14], [-0.0, 0.1, 22.21], [5.78, 11.64, 2.78], [0.0, 11.69, 2.78], [8.68, 14.04, 4.38], [2.89, 14.03, 4.36], [0.01, 9.32, 5.99], [5.79, 9.3, 6.0], [2.92, 11.67, 7.76], [8.68, 11.67, 7.76], [5.8, 14.0, 9.37], [0.02, 14.04, 9.4], [8.69, 9.29, 10.85], [2.91, 9.32, 10.83], [0.0, 11.82, 12.85], [8.63, 11.82, 13.54], [2.97, 11.92, 13.68], [5.81, 9.64, 15.57], [-0.1, 9.53, 15.46], [2.86, 7.21, 17.16], [8.67, 7.21, 17.17], [-0.01, 11.91, 18.79], [5.78, 11.93, 18.79], [8.66, 9.56, 20.56], [2.88, 9.56, 20.57], [5.77, 7.22, 22.14], [-0.01, 7.18, 22.2], [8.66, 4.56, 2.74], [2.91, 4.56, 2.74], [1.43, 2.21, 3.42], [10.14, 2.21, 3.42], [7.23, 2.19, 3.48], [4.35, 2.19, 3.48], [0.01, 6.97, 4.36], [5.78, 6.95, 4.36], [1.46, 4.61, 5.22], [10.12, 4.6, 5.22], [7.24, 4.59, 5.23], [4.35, 4.59, 5.23], [8.69, 2.23, 6.02], [2.9, 2.24, 5.99], [4.34, 6.93, 6.86], [7.24, 6.93, 6.86], [10.13, 6.95, 6.86], [1.45, 6.95, 6.87], [0.01, 4.6, 7.75], [5.8, 4.56, 7.76], [7.27, 2.21, 8.56], [4.35, 2.2, 8.49], [10.12, 2.23, 8.53], [1.45, 2.22, 8.48], [8.67, 6.91, 9.38], [2.92, 6.92, 9.38], [1.51, 4.66, 10.35], [10.13, 4.64, 10.27], [7.25, 4.6, 10.49], [4.38, 4.62, 10.49], [5.8, 2.22, 10.92], [0.02, 2.31, 10.94], [1.55, 7.0, 11.93], [4.36, 6.95, 11.93], [7.22, 6.93, 11.93], [10.0, 6.95, 11.91], [7.03, 2.42, 13.24], [4.37, 2.42, 13.19], [1.5, 2.32, 13.22], [5.76, 4.98, 13.7], [1.4, 0.03, 14.62], [4.4, 0.14, 14.68], [8.84, 0.36, 14.26], [2.87, 2.52, 15.57], [8.55, 2.62, 15.67], [10.11, 4.86, 16.28], [1.41, 4.87, 16.22], [4.3, 4.91, 16.3], [7.17, 4.92, 16.3], [-0.01, 0.1, 17.15], [5.78, 0.13, 17.14], [10.12, 2.46, 18.03], [1.42, 2.46, 18.03], [4.3, 2.48, 18.05], [7.19, 2.47, 18.06], [2.86, 4.84, 18.8], [8.66, 4.83, 18.79], [7.22, 0.14, 19.66], [4.32, 0.13, 19.65], [1.44, 0.12, 19.67], [10.11, 0.13, 19.67], [-0.01, 2.47, 20.55], [5.76, 2.5, 20.57], [4.32, 4.87, 21.28], [7.22, 4.87, 21.28], [1.42, 4.85, 21.28], [10.12, 4.84, 21.28], [2.9, 0.13, 22.19], [8.65, 0.13, 22.19], [10.06, 2.38, 23.18], [1.49, 2.38, 23.18], [4.35, 2.42, 23.29], [7.2, 2.42, 23.3], [8.66, 11.65, 2.75], [2.91, 11.64, 2.75], [1.43, 9.29, 3.41], [10.14, 9.29, 3.41], [7.23, 9.27, 3.48], [4.34, 9.27, 3.47], [0.01, 14.05, 4.35], [5.79, 14.03, 4.36], [1.46, 11.68, 5.22], [10.12, 11.69, 5.23], [7.24, 11.68, 5.23], [4.35, 11.68, 5.23], [8.69, 9.32, 5.99], [2.89, 9.31, 5.99], [4.35, 14.02, 6.87], [7.25, 14.02, 6.89], [10.13, 14.03, 6.89], [1.46, 14.02, 6.87], [0.02, 11.67, 7.74], [5.8, 11.65, 7.76], [7.24, 9.27, 8.47], [4.35, 9.26, 8.46], [10.14, 9.29, 8.47], [1.45, 9.3, 8.48], [8.67, 14.01, 9.45], [2.92, 14.01, 9.38], [1.53, 11.75, 10.34], [10.08, 11.7, 10.36], [7.24, 11.71, 10.51], [4.4, 11.71, 10.5], [5.8, 9.28, 10.88], [0.08, 9.4, 10.95], [1.57, 14.06, 11.91], [4.37, 14.04, 11.94], [7.2, 14.01, 12.02], [10.07, 13.92, 11.88], [7.18, 9.46, 13.14], [4.43, 9.56, 13.15], [10.1, 9.36, 13.21], [1.66, 9.4, 13.23], [5.82, 12.05, 13.63], [10.17, 7.08, 14.63], [1.35, 7.11, 14.63], [4.34, 7.24, 14.67], [7.19, 7.21, 14.68], [2.9, 9.6, 15.58], [8.67, 9.6, 15.55], [10.13, 12.04, 16.11], [1.39, 11.92, 16.21], [4.34, 11.96, 16.28], [7.24, 12.05, 16.18], [-0.03, 7.2, 17.11], [5.76, 7.22, 17.16], [10.1, 9.56, 18.01], [1.42, 9.55, 17.99], [4.33, 9.56, 18.02], [7.23, 9.57, 18.02], [2.87, 11.91, 18.78], [8.67, 11.92, 18.75], [7.22, 7.22, 19.67], [4.31, 7.22, 19.66], [1.41, 7.21, 19.66], [10.11, 7.2, 19.67], [-0.01, 9.55, 20.55], [5.77, 9.58, 20.55], [4.33, 11.94, 21.27], [7.23, 11.95, 21.27], [1.43, 11.92, 21.28], [10.12, 11.92, 21.27], [2.9, 7.21, 22.19], [8.65, 7.21, 22.19], [10.06, 9.46, 23.18], [1.49, 9.46, 23.18], [4.36, 9.5, 23.29], [7.2, 9.5, 23.28], [10.09, 2.64, 13.28]]}, "run_times": ["search for forms and paths on the learned potential PET-MAD, 2 runs (239 atoms): 55 to 4,051 s each on 16 vCPUs (AMD EPYC, AMD EPYC 9755).", "r²SCAN relaxations of forms, paths and saddles in the DFT code, 59 runs (107 to 239 atoms): 90 to 2,498 s each on 8 vCPUs (AMD EPYC, Intel Xeon).", "search for forms and paths on the learned potential PET-MAD, 16 runs (107 to 239 atoms): 2 to 1,387 s each on 8 vCPUs (AMD EPYC, AMD EPYC 9755, Intel Xeon).", "r²SCAN relaxations of forms, paths and saddles in the DFT code, 7 runs (239 atoms): 13 to 26 s each on one H100.", "force constants on the learned potential PET-MAD, from which DFT's optimiser starts, 6 runs (239 atoms): 61 to 105 s each on 8 vCPUs (AMD EPYC 9755).", "r²SCAN single point, with a search for lower electronic states, in the DFT code, 11 runs (239 atoms): 40 to 62 s each on one H100.", "PBEsol stresses of the perfect crystal, for its lattice, in the DFT code (4 atoms): 5 s on 16 vCPUs (AMD EPYC).", "PBEsol single point, with a search for lower electronic states, in the DFT code, 4 runs (239 atoms): 23 to 30 s each on one H100.", "RPBE stresses of the perfect crystal, for its lattice, in the DFT code (4 atoms): 5 s on 16 vCPUs (AMD EPYC).", "RPBE single point, with a search for lower electronic states, in the DFT code, 4 runs (239 atoms): 23 to 29 s each on one H100.", "r²SCAN single point, with a search for lower electronic states, in the DFT code (240 atoms): 1,239 s on 16 vCPUs (AMD EPYC).", "PBEsol single point, with a search for lower electronic states, in the DFT code (240 atoms): 476 s on 16 vCPUs (AMD EPYC).", "RPBE single point, with a search for lower electronic states, in the DFT code (240 atoms): 555 s on 16 vCPUs (AMD EPYC).", "r²SCAN single point, with a search for lower electronic states, in the DFT code, 5 runs (107 to 108 atoms): 149 to 253 s each on 8 vCPUs (AMD EPYC, Intel Xeon).", "PBEsol single point, with a search for lower electronic states, in the DFT code, 3 runs (107 to 108 atoms): 53 to 89 s each on 8 vCPUs (AMD EPYC).", "RPBE single point, with a search for lower electronic states, in the DFT code, 3 runs (107 to 108 atoms): 56 to 95 s each on 8 vCPUs (AMD EPYC)."]}